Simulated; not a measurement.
{"formula": "AgMgP2O7", "space_group": "C2", "property": "spontaneous polarisation and its reversal", "method": {"name": "r²SCAN, with a search for a non-polar structure from which the Berry phase could be followed, at 0 K", "program": "The DFT code, with our own scripts for that search", "known_error": "The error of these figures isn't known, since our tests against measurement counted no such run."}, "notes": ["Of six far references that were found, DFT was given only the two that a learned potential, PET-OMat, chose after relaxing each itself. No value here is the potential's.", "References were sought only in the cell of the crystal's magnetic order. An antipolar order that needs a larger cell wasn't tried, and could lie far lower, even below the crystal.", "The search can miss a real ferroelectric, as in our tests it did NaNO₂, which reverses by turning its groups.", "The remaining notes are on the crystal's structure and ground state.", "r²SCAN can choose the wrong magnetic order, or give one to a crystal that really has none."], "caution": "Some of these results are doubtful; see the notes after them.", "values": {"spontaneous_polarisation_μC_per_cm2": null, "switching_barrier_upper_bound_meV_per_atom": null, "polar_well_depth_upper_bound_meV_per_atom": null, "ideal_switching_field_upper_bound_MV_per_cm": null}, "structure": {"cell": {"a": 6.718, "b": 8.455, "c": 4.556, "beta": 104.14}, "sites": [["Ag", "2a", 0, 0, 0], ["Mg", "2a", 0, 0.6193, 0], ["P", "4c", 0.2033, 0.2958, 0.4123], ["O", "2b", 0, 0.2341, 0.5], ["O", "4c", 0.1323, 0.8003, 0.2883], ["O", "4c", 0.1698, 0.4532, 0.2589], ["O", "4c", 0.2457, 0.1609, 0.2095]], "relaxed_in": "r²SCAN", "starting_structure": "a guess, made by putting other elements into another crystal's structure, and relaxing or resizing it with learned potentials"}, "ground_state": {"method": "r²SCAN", "program": "dft", "energy_above_hull_meV_per_atom": 1, "magnetic_order": "antiferromagnetic"}, "notes_on_the_results": {"notes": ["This run failed a check, so its figures are only in these notes, as calculated, and aren't given as values. The non-polar structure that was found is so distant that, without a firm path to it, it says little of the polar well.", "No polarisation or barrier is given. The reference is a non-polar structure halfway to the reversed crystal, but it came out with no gap, or one under 0.15 eV, which in a magnet may be a failing of the calculation. Each atom is taken straight to a nearby place of its kind in the reversed copy, so routes on which a group turns far, and most on which layers slide, aren't tried.", "Relaxed with its symmetry held, the reference has space group C222, and came out 546 meV per atom above the crystal.", "With its own axes and origin, it has a = 5.348 Å, b = 11.694 Å and c = 4.213 Å, with Ag at 2a (0, 0, 0), Mg at 2b (0, 0.5, 0), P at 4k (0.25, 0.25, 0.2947), O at 2d (0, 0, 0.5), O at 4h (0, 0.2386, 0.5) and O at 8l (0.2164, 0.3582, 0.1117).", "Another reference, in space group P-1, lies 658 meV per atom above the crystal. It gives no polarisation, since it came out with no gap, or one under 0.15 eV, which in a magnet may be a failing of the calculation.", "The reference lies so high that it says little of how firmly the crystal is polar, and no depth is given for the polar well.", "The search found only far references, which take a large shear, or a shift of over 1.2 Å for some atom or 0.56 Å as a root mean square. A real crystal may well not switch by so long a route.", "The remaining notes are on the crystal's structure and ground state.", "Without a U, the gap in r²SCAN of a compound with moments on an open d shell can be several times too narrow."]}, "run_times": {"this_property": ["The learned potential PET-OMat, screening of polarisation-switching paths (22 atoms, 6 paths): 50 s on 4 vCPUs (AMD EPYC).", "r²SCAN relaxation, 6 runs (22 atoms): from 25 s (192 k-points, 6 steps) to 52 s (72 k-points, spin-polarised, 20 steps) on 16 vCPUs (AMD EPYC), summing to 4.2 min.", "r²SCAN single point, 2 runs (22 atoms): 20 s (360 k-points) and 25 s (432 k-points) on 16 vCPUs (AMD EPYC).", "Together these used 82 vCPU-minutes."]}}